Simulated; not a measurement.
{"material": "Fm-3m Li₂Te(111) on P-1 Bi₄O₇(010)", "family": "junctions of semiconductors and insulators", "design": {"substrate": "Bi4O7", "film": "Li2Te", "fit": 1}, "method": "One abrupt interface between two stoichiometric slabs in vacuum, at 0 K, with the film strained to the substrate. Indices are on the axes of each space group's standard setting. Each crystal was relaxed beforehand in r²SCAN+rVV10 in VASP. The learned potential PET-MAD ranked its faces and endings, and with D3 chose the arrangement, and but for magnetic metals and some other magnets set the film's thinning and inner displacements and each slab's far face, which DFT holds as they are. r²SCAN+rVV10 in our DFT code (PAW, 480 eV, dipole correction) relaxed up to 6 Å on each side of the interface, and the same atoms of each slab alone, for up to three pairs of endings. The values are those of the pair with the highest work of separation less the cost of its two cuts, which is the potential's less what the bare slabs gain in DFT. Band edges are those of the unstrained bulk crystals in HSE06, plus any spin–orbit shift from r²SCAN in VASP, lined up by the atoms' potentials in each slab's middle, and followed to the interface along any field there.", "check_against_measurements": {"summary": "The valence offsets were compared with published measurements on 103 pairs, whatever face was measured, and the conduction offsets on 40, many of them derived from measured gaps. They were 0.91 and 0.93 eV off (root mean square). Half of the valence offsets were within 0.38 eV, but 19 missed by over 1 eV, and the worst by 3.9 eV. Sorted afterwards, those with a face that is said to be made neutral by a partly filled plane, or with a warning of a field, did no better than predicting no change, and those with a gap of over 6 eV were about 1.2 eV off. The work and the dipole are unchecked. About a fifth of the library was added after this comparison: most of its magnets, ordered alloys and semimetals, every crystal of over 24 atoms, and those with Pr, Nd or a noble gas.", "properties": {"valence offset": {"bar": "missed, with a mean error in a change of 0.92 eV, against a bar of 0.35 and 1.76 for predicting no change", "least_change_taken_as_resolved": "0.95 eV"}, "conduction offset": {"bar": "missed, with a mean error in a change of 0.70 eV, against a bar of 0.35 and 1.42 for predicting no change", "least_change_taken_as_resolved": "0.95 eV"}}}, "known_limit": "Our DFT code often warns that a k-mesh, which is shifted off Γ, lacks the crystal's symmetry. For 107 bulk crystals with that warning, the HSE06 gaps were within 0.1 eV of VASP's. Its effect on the slabs is untested.", "warnings": ["Nothing tests how far the two crystals would react in time, or whether this interface could be grown. Other faces, endings or oxygen contents can give very different values."], "caution": "Some of these results are doubtful; see the notes after them.", "substrate": {"formula": "Bi4O7", "space_group": "P-1", "lattice_lengths_A": [6.724, 6.945, 7.801], "face": "(010)", "cells_in_the_ending": 1, "outer_planes_before_relaxing": "Bi₂, O₂ at 1.0 Å, O₂ at 1.3 Å, O₃ at 2.9 Å (the cut goes through a plane of Bi₄, and leaves it partly filled, with Bi₂)", "on_the_relaxed_bare_face": "each element's outermost atom lies at a depth of 0.0 Å for Bi and 0.8 Å for O", "hse06_gap_eV": 2.09, "r2scan_rvv10_gap_without_spin_orbit_coupling_eV": 1.45, "spin_orbit_coupling_included": true, "bare_ionisation_energy_eV": 4.88, "bare_electron_affinity_eV": 2.79}, "film": {"formula": "Li2Te", "space_group": "Fm-3m", "lattice_lengths_A": [6.484, 6.484, 6.484], "face": "(111)", "cells_in_the_ending": 1, "outer_planes_before_relaxing": "Li, Te at 0.9 Å, Li at 1.9 Å", "on_the_relaxed_bare_face": "each element's outermost atom lies at a depth of 0.0 Å for Li and 0.7 Å for Te", "note": "The lattice lengths are the unstrained crystal's, and the bare levels the strained film's.", "hse06_gap_eV": 2.92, "r2scan_rvv10_gap_without_spin_orbit_coupling_eV": 2.86, "spin_orbit_coupling_included": true, "bare_ionisation_energy_eV": 4.41, "bare_electron_affinity_eV": 1.49}, "fit": "6 cells of Li₂Te(111) on 2 of Bi₄O₇(010), with [1-21] along [001], in 104.9 Å² and 266 atoms; the film is strained by −1.0% and −3.0% in the plane and +1.0% along its normal", "values": {"valence_offset_eV": 1.31, "conduction_offset_eV": 2.14, "work_of_separation_J_per_m2": 0.89, "shortest_distance_across_A": 1.89, "interface_dipole_eV": 0.85, "alignment": "staggered (type II), with the lower conduction edge in Bi₄O₇ and the higher valence edge in Li₂Te"}, "standard_errors": {"work_of_separation_J_per_m2": 0.03, "valence_offset_eV": 0.13, "conduction_offset_eV": 0.13, "interface_dipole_eV": 0.12, "shortest_distance_across_A": 0.01}, "definitions": {"valence_offset_eV": "The film's valence edge less the substrate's.", "conduction_offset_eV": "The film's conduction edge less the substrate's.", "work_of_separation_J_per_m2": "The energy to part the interface into two relaxed slabs, with the film still strained.", "shortest_distance_across_A": "The shortest distance between an atom of the substrate and one of the film.", "interface_dipole_eV": "How far joining raises the film's levels against the substrate's, from where a common vacuum level puts them.", "standard_errors": "Rough allowances for tied endings, a field in a slab, charge in r²SCAN's bands or a semimetal's gap on the k-mesh. They aren't statistical, and leave out the method's own error."}, "search": ["the learned potential PET-MAD, with D3's dispersion, relaxed 32 placings of 2 pairs of endings, and has a work of separation of 1.05 J/m² for this one", "Bi₄O₇ ends, before relaxing and in one cell of its face, in Bi₂, O₂ at 1.0 Å, O₂ at 1.3 Å, O₃ at 2.9 Å (the cut goes through a plane of Bi₄, and leaves it partly filled, with Bi₂)", "Li₂Te ends, before relaxing and in one cell of its face, in Li, Te at 0.9 Å, Li at 1.9 Å"], "other_endings": ["in the same DFT with Bi₄O₇ ending in another arrangement of the same planes, which ranks 0.01 J/m² behind: valence offset +1.05 eV, conduction offset +1.88 eV, dipole +0.60 eV and work of separation 0.82 J/m², with a bare ionisation energy of 4.86 eV for Bi₄O₇ and Li–O nearest across (its joined cell's furthest atom, of Li, moved 3.49 Å; less sure, for a rearranged joined cell and the start of a reaction or of mixing)", "another pair of endings ties with the first, in this ranking or in the potential's alone, so its values could have come first"], "bonding": "shortest distance across 1.89 Å (Li–O, the film's atom first); contacts within 1.17 times their covalent radii and 0.7 Å of both atoms' shortest: Li–O 7.6 per nm² at 1.89–2.12 Å, Li–Bi 1.9 per nm² at 3.15–3.20 Å, Te–Bi 1.9 per nm² at 3.23–3.26 Å", "structure": {"cell_A": [[-0.148, 7.8, 0.0], [-13.448, 0.0, 0.0], [0.0, 0.0, 57.6]], "symbols": "Bi Bi O O O O O O O Bi Bi Bi Bi O O O O O O O Bi Bi Bi Bi O O O O O O O Bi Bi Bi Bi O O O O O O O Bi Bi Bi Bi O O O O O O O Bi Bi Bi Bi O O O O O O O Bi Bi Bi Bi O O O O O O O Bi Bi Bi Bi O O O O O O O Bi Bi Bi Bi O O O O O O O Bi Bi Bi Bi O O O O O O O Bi Bi Bi Bi O O O O O O O Bi Bi Bi Bi O O O O O O O Bi Bi Bi Bi O O O O O O O Bi Bi Bi Bi O O O O O O O Bi Bi Bi Bi O O O O O O O Bi Bi Bi Bi O O O O O O O Bi Bi Li Te Li Li Te Li Li Te Li Li Te Li Li Te Li Li Te Li Li Te Li Li Te Li Li Te Li Li Te Li Li Te Li Li Te Li Li Te Li Li Te Li Li Te Li Li Te Li Li Te Li Li Te Li Li Te Li Li Te Li Li Te Li Li Te Li Li Te Li Li Te Li Li Te Li Li Te Li Li Te Li Li Te Li Li Te Li Li Te Li", "substrate_atoms": 176, "positions_from_the_learned_potential_A": [[-3.42, 3.6, 6.84], [-3.24, 7.55, 7.29], [-5.24, 3.56, 7.62], [-5.2, 7.55, 7.7], [-2.71, 5.3, 7.9], [-2.65, 1.95, 7.95], [-2.88, 7.51, 9.41], [-0.33, 1.36, 9.62], [-0.4, 5.86, 9.68], [-5.83, 3.57, 9.79], [-2.3, 1.68, 10.11], [-2.37, 5.53, 10.06], [-5.74, 7.56, 9.86], [-4.36, 5.21, 10.35], [-4.32, 1.96, 10.42], [-1.71, 3.61, 10.56], [-2.11, 1.3, 12.14], [-2.18, 5.96, 12.09], [-6.0, 3.4, 12.19], [-5.95, 0.0, 12.43], [-4.81, 5.63, 13.13], [-1.19, 3.61, 13.17], [-4.83, 1.75, 13.32], [-1.35, 7.53, 13.36], [-6.78, 5.36, 14.06], [-0.05, 1.96, 14.27], [-4.01, 7.23, 14.4], [-4.01, 4.07, 14.41], [-4.36, 1.75, 15.89], [-1.75, 3.38, 16.0], [-1.7, 0.18, 16.18], [-0.59, 5.58, 16.42], [-3.78, 3.7, 16.47], [-3.85, 7.6, 16.47], [-0.24, 1.82, 16.52], [-5.86, 7.23, 16.76], [-5.81, 4.03, 16.94], [-3.2, 5.65, 17.05], [-3.55, 3.34, 18.53], [-3.55, 0.18, 18.54], [-0.79, 5.45, 18.67], [-0.78, 2.05, 18.89], [-6.35, 7.68, 19.58], [-2.73, 5.66, 19.62], [-6.37, 3.8, 19.77], [-2.75, 1.78, 19.81], [-1.61, 7.41, 20.51], [-1.6, 4.0, 20.72], [-5.41, 1.47, 20.85], [-5.56, 6.12, 20.86], [-5.9, 3.8, 22.34], [-3.29, 5.43, 22.45], [-3.24, 2.23, 22.63], [-2.14, 7.63, 22.88], [-5.33, 5.75, 22.92], [-5.25, 1.85, 22.92], [-1.79, 3.87, 22.97], [-0.54, 1.48, 23.22], [-0.63, 6.07, 23.4], [-4.75, 7.7, 23.51], [-5.1, 5.38, 24.98], [-5.1, 2.23, 25.0], [-2.33, 7.5, 25.12], [-2.32, 4.1, 25.34], [-1.03, 1.92, 26.04], [-4.28, 7.71, 26.07], [-1.2, 5.85, 26.23], [-4.3, 3.83, 26.27], [-3.0, 1.67, 26.96], [-3.09, 6.08, 27.23], [-0.4, 3.49, 27.44], [-0.15, 0.33, 27.25], [-0.73, 5.84, 28.89], [-4.79, 7.52, 28.93], [-4.7, 4.28, 29.04], [-3.38, 1.94, 29.45], [-6.82, 7.76, 29.33], [-13.5, 3.94, 29.43], [-3.27, 6.0, 29.49], [-1.99, 3.57, 30.1], [-1.92, 0.34, 29.75], [-6.16, 1.91, 29.93], [-6.35, 7.45, 31.41], [-6.42, 4.07, 31.41], [-3.88, 2.13, 31.65], [-3.75, 5.7, 31.9], [-5.84, 1.9, 32.17], [-5.71, 5.73, 32.57], [-10.15, 3.6, 6.84], [-9.97, 7.55, 7.29], [-11.96, 3.56, 7.62], [-11.92, 7.55, 7.7], [-9.43, 5.3, 7.9], [-9.37, 1.95, 7.95], [-9.61, 7.51, 9.41], [-7.06, 1.36, 9.62], [-7.12, 5.86, 9.68], [-12.56, 3.57, 9.79], [-9.03, 1.68, 10.11], [-9.09, 5.53, 10.06], [-12.46, 7.56, 9.86], [-11.08, 5.21, 10.35], [-11.04, 1.96, 10.42], [-8.43, 3.61, 10.56], [-8.83, 1.3, 12.14], [-8.9, 5.96, 12.09], [-12.72, 3.4, 12.19], [-12.68, 0.0, 12.43], [-11.53, 5.63, 13.13], [-7.91, 3.61, 13.17], [-11.55, 1.75, 13.32], [-8.08, 7.53, 13.36], [-13.51, 5.36, 14.06], [-6.77, 1.96, 14.27], [-10.73, 7.23, 14.4], [-10.73, 4.07, 14.41], [-11.08, 1.75, 15.89], [-8.47, 3.38, 16.0], [-8.42, 0.18, 16.18], [-7.32, 5.58, 16.42], [-10.5, 3.7, 16.47], [-10.58, 7.6, 16.47], [-6.97, 1.82, 16.52], [-12.59, 7.23, 16.76], [-12.54, 4.03, 16.94], [-9.93, 5.65, 17.05], [-10.27, 3.34, 18.53], [-10.27, 0.18, 18.54], [-7.51, 5.45, 18.67], [-7.5, 2.05, 18.89], [-13.08, 7.68, 19.58], [-9.46, 5.66, 19.62], [-13.1, 3.8, 19.77], [-9.48, 1.78, 19.81], [-8.33, 7.41, 20.51], [-8.32, 4.0, 20.72], [-12.13, 1.47, 20.85], [-12.28, 6.12, 20.86], [-12.63, 3.8, 22.34], [-10.02, 5.43, 22.45], [-9.97, 2.23, 22.63], [-8.86, 7.63, 22.88], [-12.05, 5.75, 22.92], [-11.98, 1.85, 22.92], [-8.51, 3.87, 22.97], [-7.26, 1.48, 23.22], [-7.36, 6.07, 23.4], [-11.47, 7.7, 23.51], [-11.82, 5.38, 24.98], [-11.82, 2.23, 25.0], [-9.06, 7.5, 25.12], [-9.05, 4.1, 25.34], [-7.75, 1.92, 26.04], [-11.0, 7.71, 26.07], [-7.92, 5.85, 26.23], [-11.02, 3.83, 26.27], [-9.7, 1.66, 27.11], [-9.85, 6.04, 27.16], [-6.86, 3.49, 27.26], [-6.95, 0.34, 27.3], [-7.4, 5.82, 28.84], [-11.5, 7.46, 28.88], [-11.5, 4.25, 28.98], [-10.1, 1.87, 29.38], [-13.51, 7.78, 29.29], [-6.71, 3.89, 29.3], [-10.02, 5.8, 29.49], [-8.72, 3.54, 29.58], [-8.66, 0.32, 29.99], [-12.86, 1.96, 29.95], [-13.17, 7.51, 31.39], [-12.97, 4.19, 31.51], [-10.58, 1.76, 31.91], [-10.51, 6.15, 31.66], [-12.63, 1.87, 32.14], [-12.28, 5.92, 32.65], [-3.23, 6.45, 50.76], [-5.46, 5.15, 50.04], [-7.68, 3.85, 49.04], [-5.44, 5.15, 47.22], [-7.67, 3.85, 46.26], [-3.25, 6.45, 45.3], [-7.66, 3.85, 43.44], [-3.24, 6.45, 42.48], [-5.47, 5.15, 41.52], [-3.23, 6.45, 39.66], [-5.46, 5.14, 38.76], [-7.7, 3.85, 37.72], [-5.4, 5.1, 35.94], [-5.35, 0.02, 35.08], [-2.84, 6.45, 33.37], [-12.19, 6.45, 50.76], [-0.97, 5.15, 50.04], [-3.2, 3.85, 49.04], [-0.96, 5.15, 47.22], [-3.19, 3.85, 46.26], [-12.22, 6.45, 45.3], [-3.18, 3.85, 43.44], [-12.21, 6.45, 42.48], [-0.99, 5.15, 41.52], [-12.2, 6.45, 39.66], [-0.98, 5.15, 38.75], [-3.19, 3.86, 37.69], [-0.93, 5.21, 35.88], [-1.07, 7.77, 35.01], [-9.6, 0.06, 31.85], [-0.91, 2.55, 50.76], [-3.14, 1.25, 50.04], [-5.51, 7.75, 49.04], [-3.13, 1.25, 47.22], [-5.51, 7.75, 46.26], [-0.94, 2.55, 45.3], [-5.5, 7.75, 43.44], [-0.93, 2.55, 42.48], [-3.15, 1.25, 41.52], [-0.92, 2.55, 39.66], [-3.15, 1.26, 38.76], [-5.52, 7.75, 37.8], [-3.18, 1.32, 35.85], [-3.19, 3.93, 34.95], [-1.0, 2.57, 34.6], [-7.71, 6.45, 50.76], [-9.94, 5.15, 50.04], [-12.17, 3.85, 49.04], [-9.93, 5.15, 47.22], [-12.16, 3.85, 46.26], [-7.73, 6.45, 45.3], [-12.15, 3.85, 43.44], [-7.72, 6.45, 42.48], [-9.95, 5.15, 41.52], [-7.71, 6.45, 39.66], [-9.94, 5.15, 38.76], [-12.17, 3.82, 37.81], [-9.99, 5.14, 35.89], [-10.02, 7.76, 34.98], [-7.79, 6.47, 34.75], [-9.88, 2.55, 50.76], [-12.11, 1.25, 50.04], [-1.03, 7.75, 49.04], [-12.09, 1.25, 47.22], [-1.02, 7.75, 46.26], [-9.9, 2.55, 45.3], [-1.01, 7.75, 43.44], [-9.89, 2.55, 42.48], [-12.12, 1.25, 41.52], [-9.88, 2.55, 39.66], [-12.11, 1.23, 38.77], [-1.07, 7.75, 37.73], [-12.08, 1.1, 35.95], [-12.1, 3.7, 35.09], [-9.83, 2.51, 33.51], [-5.39, 2.55, 50.76], [-7.62, 1.25, 50.04], [-10.0, 7.75, 49.04], [-7.61, 1.25, 47.22], [-9.99, 7.75, 46.26], [-5.42, 2.55, 45.3], [-9.98, 7.75, 43.44], [-5.41, 2.55, 42.48], [-7.64, 1.25, 41.52], [-5.4, 2.55, 39.66], [-7.64, 1.25, 38.76], [-9.99, 7.74, 37.71], [-7.65, 1.34, 35.89], [-7.72, 3.85, 35.0], [-2.99, 3.84, 31.85]], "relaxed_positions_A": [[-3.42, 3.6, 6.84], [-3.24, 7.55, 7.29], [-5.24, 3.56, 7.62], [-5.2, 7.55, 7.7], [-2.71, 5.3, 7.9], [-2.65, 1.95, 7.95], [-2.88, 7.51, 9.41], [-0.33, 1.36, 9.62], [-0.4, 5.86, 9.68], [-5.83, 3.57, 9.79], [-2.3, 1.68, 10.11], [-2.37, 5.53, 10.06], [-5.74, 7.56, 9.86], [-4.36, 5.21, 10.35], [-4.32, 1.96, 10.42], [-1.71, 3.61, 10.56], [-2.11, 1.3, 12.14], [-2.18, 5.96, 12.09], [-6.0, 3.4, 12.19], [-5.95, 0.0, 12.43], [-4.81, 5.63, 13.13], [-1.19, 3.61, 13.17], [-4.83, 1.75, 13.32], [-1.35, 7.53, 13.36], [-6.78, 5.36, 14.06], [-0.05, 1.96, 14.27], [-4.01, 7.23, 14.4], [-4.01, 4.07, 14.41], [-4.36, 1.75, 15.89], [-1.75, 3.38, 16.0], [-1.7, 0.18, 16.18], [-0.59, 5.58, 16.42], [-3.78, 3.7, 16.47], [-3.85, 7.6, 16.47], [-0.24, 1.82, 16.52], [-5.86, 7.23, 16.76], [-5.81, 4.03, 16.94], [-3.2, 5.65, 17.05], [-3.55, 3.34, 18.53], [-3.55, 0.18, 18.54], [-0.79, 5.45, 18.67], [-0.78, 2.05, 18.89], [-6.35, 7.68, 19.58], [-2.73, 5.66, 19.62], [-6.37, 3.8, 19.77], [-2.75, 1.78, 19.81], [-1.61, 7.41, 20.51], [-1.6, 4.0, 20.72], [-5.41, 1.47, 20.85], [-5.56, 6.12, 20.86], [-5.9, 3.8, 22.34], [-3.29, 5.43, 22.45], [-3.24, 2.23, 22.63], [-2.14, 7.63, 22.88], [-5.33, 5.75, 22.92], [-5.25, 1.85, 22.92], [-1.79, 3.87, 22.97], [-0.54, 1.48, 23.22], [-0.63, 6.07, 23.4], [-4.75, 7.7, 23.51], [-5.1, 5.38, 24.98], [-5.1, 2.23, 25.0], [-2.33, 7.5, 25.12], [-2.32, 4.1, 25.34], [-1.03, 1.92, 26.04], [-4.28, 7.71, 26.07], [-1.2, 5.85, 26.23], [-4.3, 3.83, 26.27], [-3.0, 1.66, 26.93], [-3.1, 6.08, 27.21], [-0.41, 3.48, 27.43], [-0.16, 0.33, 27.24], [-0.73, 5.85, 28.85], [-4.8, 7.52, 28.87], [-4.72, 4.31, 28.99], [-3.38, 1.96, 29.46], [-6.82, 7.76, 29.32], [-13.5, 3.95, 29.43], [-3.3, 6.01, 29.48], [-1.99, 3.58, 30.09], [-1.93, 0.36, 29.72], [-6.16, 1.91, 29.88], [-6.33, 7.45, 31.38], [-6.41, 4.07, 31.35], [-3.88, 2.12, 31.62], [-3.75, 5.7, 31.87], [-5.85, 1.89, 32.16], [-5.71, 5.72, 32.58], [-10.15, 3.6, 6.84], [-9.97, 7.55, 7.29], [-11.96, 3.56, 7.62], [-11.92, 7.55, 7.7], [-9.43, 5.3, 7.9], [-9.37, 1.95, 7.95], [-9.61, 7.51, 9.41], [-7.06, 1.36, 9.62], [-7.12, 5.86, 9.68], [-12.56, 3.57, 9.79], [-9.03, 1.68, 10.11], [-9.09, 5.53, 10.06], [-12.46, 7.56, 9.86], [-11.08, 5.21, 10.35], [-11.04, 1.96, 10.42], [-8.43, 3.61, 10.56], [-8.83, 1.3, 12.14], [-8.9, 5.96, 12.09], [-12.72, 3.4, 12.19], [-12.68, 0.0, 12.43], [-11.53, 5.63, 13.13], [-7.91, 3.61, 13.17], [-11.55, 1.75, 13.32], [-8.08, 7.53, 13.36], [-13.51, 5.36, 14.06], [-6.77, 1.96, 14.27], [-10.73, 7.23, 14.4], [-10.73, 4.07, 14.41], [-11.08, 1.75, 15.89], [-8.47, 3.38, 16.0], [-8.42, 0.18, 16.18], [-7.32, 5.58, 16.42], [-10.5, 3.7, 16.47], [-10.58, 7.6, 16.47], [-6.97, 1.82, 16.52], [-12.59, 7.23, 16.76], [-12.54, 4.03, 16.94], [-9.93, 5.65, 17.05], [-10.27, 3.34, 18.53], [-10.27, 0.18, 18.54], [-7.51, 5.45, 18.67], [-7.5, 2.05, 18.89], [-13.08, 7.68, 19.58], [-9.46, 5.66, 19.62], [-13.1, 3.8, 19.77], [-9.48, 1.78, 19.81], [-8.33, 7.41, 20.51], [-8.32, 4.0, 20.72], [-12.13, 1.47, 20.85], [-12.28, 6.12, 20.86], [-12.63, 3.8, 22.34], [-10.02, 5.43, 22.45], [-9.97, 2.23, 22.63], [-8.86, 7.63, 22.88], [-12.05, 5.75, 22.92], [-11.98, 1.85, 22.92], [-8.51, 3.87, 22.97], [-7.26, 1.48, 23.22], [-7.36, 6.07, 23.4], [-11.47, 7.7, 23.51], [-11.82, 5.38, 24.98], [-11.82, 2.23, 25.0], [-9.06, 7.5, 25.12], [-9.05, 4.1, 25.34], [-7.75, 1.92, 26.04], [-11.0, 7.71, 26.07], [-7.92, 5.85, 26.23], [-11.02, 3.83, 26.27], [-9.71, 1.66, 27.07], [-9.86, 6.03, 27.14], [-6.86, 3.5, 27.24], [-6.98, 0.35, 27.3], [-7.4, 5.83, 28.8], [-11.5, 7.47, 28.83], [-11.53, 4.29, 28.95], [-10.1, 1.87, 29.41], [-13.51, 7.79, 29.28], [-6.71, 3.89, 29.28], [-10.05, 5.81, 29.48], [-8.73, 3.53, 29.53], [-8.65, 0.34, 29.99], [-12.87, 1.97, 29.9], [-13.15, 7.51, 31.34], [-12.97, 4.2, 31.49], [-10.58, 1.78, 31.83], [-10.51, 6.14, 31.64], [-12.63, 1.9, 32.13], [-12.28, 5.94, 32.67], [-3.21, 6.45, 50.78], [-5.44, 5.15, 50.06], [-7.67, 3.85, 49.07], [-5.43, 5.16, 47.24], [-7.66, 3.85, 46.28], [-3.24, 6.45, 45.32], [-7.65, 3.86, 43.47], [-3.23, 6.45, 42.5], [-5.45, 5.15, 41.54], [-3.22, 6.46, 39.69], [-5.45, 5.15, 38.73], [-7.68, 3.85, 37.72], [-5.39, 5.1, 35.97], [-5.34, 0.04, 35.02], [-2.85, 6.45, 33.36], [-12.18, 6.45, 50.78], [-0.96, 5.15, 50.06], [-3.19, 3.85, 49.07], [-0.95, 5.16, 47.24], [-3.18, 3.85, 46.28], [-12.2, 6.45, 45.32], [-3.17, 3.86, 43.47], [-12.19, 6.45, 42.5], [-0.97, 5.15, 41.54], [-12.18, 6.46, 39.69], [-0.96, 5.15, 38.71], [-3.18, 3.87, 37.71], [-0.95, 5.24, 35.89], [-1.03, 7.78, 34.91], [-9.58, 0.05, 31.87], [-0.9, 2.56, 50.78], [-3.13, 1.25, 50.06], [-5.5, 7.75, 49.07], [-3.12, 1.26, 47.24], [-5.49, 7.75, 46.28], [-0.92, 2.55, 45.32], [-5.48, 7.75, 43.47], [-0.91, 2.55, 42.5], [-3.14, 1.25, 41.54], [-0.9, 2.56, 39.69], [-3.13, 1.27, 38.72], [-5.51, 7.76, 37.81], [-3.17, 1.3, 35.89], [-3.22, 3.93, 34.87], [-1.01, 2.59, 34.66], [-7.7, 6.45, 50.78], [-9.92, 5.15, 50.06], [-12.15, 3.85, 49.07], [-9.91, 5.16, 47.24], [-12.14, 3.85, 46.28], [-7.72, 6.45, 45.32], [-12.13, 3.86, 43.47], [-7.71, 6.45, 42.5], [-9.94, 5.15, 41.54], [-7.7, 6.46, 39.69], [-9.93, 5.15, 38.72], [-12.15, 3.82, 37.82], [-9.98, 5.11, 35.9], [-10.04, 7.74, 34.87], [-7.78, 6.48, 34.83], [-9.86, 2.56, 50.78], [-12.09, 1.25, 50.06], [-1.02, 7.75, 49.07], [-12.08, 1.26, 47.24], [-1.01, 7.75, 46.28], [-9.89, 2.55, 45.32], [-1.0, 7.75, 43.47], [-9.88, 2.55, 42.5], [-12.1, 1.25, 41.54], [-9.87, 2.56, 39.69], [-12.1, 1.23, 38.74], [-1.05, 7.76, 37.73], [-12.06, 1.09, 35.96], [-12.08, 3.69, 35.02], [-9.83, 2.53, 33.47], [-5.38, 2.56, 50.78], [-7.61, 1.25, 50.06], [-9.98, 7.75, 49.07], [-7.6, 1.26, 47.24], [-9.98, 7.75, 46.28], [-5.4, 2.55, 45.32], [-9.97, 7.75, 43.47], [-5.39, 2.55, 42.5], [-7.62, 1.25, 41.54], [-5.38, 2.56, 39.69], [-7.62, 1.25, 38.72], [-9.99, 7.74, 37.72], [-7.66, 1.36, 35.91], [-7.69, 3.85, 34.89], [-2.99, 3.83, 31.88]], "largest_force_eV_per_A": 0.022}, "notes_on_the_results": {"warnings": ["Bi₄O₇'s bare levels, and so the dipole, are those of its partly filled plane, and may be far from a real surface's. So may the line-up, where the crystals hardly bond.", "The joined cell has rearranged, moving an atom of Li in Li₂Te by 3.5 Å, and another search could end elsewhere.", "The crystals have begun to react or mix, and the values include that. These atoms have lost at least half of their shortest bonds to their own crystal, and are bonded to the other: 2 Li of Li₂Te (from Te to O)."]}, "run_times": ["structure search with the learned potential PET-MAD and D3 (266 atoms): 1,043 s on 16 vCPUs (AMD EPYC).", "r²SCAN+rVV10 potentials and edges of a bulk crystal in our DFT code, 2 runs (3 to 22 atoms): 5 to 9 s each on 16 vCPUs (AMD EPYC).", "HSE06 band edges of a bulk crystal in our DFT code (22 atoms): 31 s on 60 vCPUs (AMD EPYC).", "HSE06 band edges of a bulk crystal in our DFT code (3 atoms): 6 s on 16 vCPUs (Intel Xeon).", "r²SCAN+rVV10 relaxation of a slab in our DFT code, 5 runs (90 to 266 atoms): 51 to 2,484 s each on 16 vCPUs (AMD EPYC).", "r²SCAN+rVV10 single point of a slab in our DFT code, 2 runs (266 atoms): 362 to 454 s each on 60 vCPUs (Intel Xeon).", "r²SCAN+rVV10 single point of a slab in our DFT code, 3 runs (90 to 176 atoms): 68 to 328 s each on 16 vCPUs (Intel Xeon)."]}